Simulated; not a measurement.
{"material": "Pm-3m ZrRh₃(111) on P-1 Mg₂V₂O₇(001)", "family": "metals on semiconductors and insulators", "design": {"substrate": "Mg2V2O7", "film": "ZrRh3", "fit": 1}, "method": "One abrupt interface between two stoichiometric slabs in vacuum, at 0 K, with the film strained to the substrate. Indices are on the axes of each space group's standard setting. Each crystal was relaxed beforehand in r²SCAN+rVV10 in VASP. The learned potential PET-MAD ranked its faces and endings, and with D3 chose the arrangement, and but for magnetic metals and some other magnets set the film's thinning and inner displacements and each slab's far face, which DFT holds as they are. r²SCAN+rVV10 in our DFT code (PAW, 480 eV, dipole correction) relaxed up to 6 Å on each side of the interface, and the same atoms of each slab alone, for up to three pairs of endings. The values are those of the pair with the highest work of separation less the cost of its two cuts, which is the potential's less what the bare slabs gain in DFT. Band edges are those of the unstrained bulk crystals in HSE06, plus any spin–orbit shift from r²SCAN in VASP, lined up by the atoms' potentials in each slab's middle, and followed to the interface along any field there.", "check_against_measurements": {"summary": "The barriers were compared with published measurements on 249 pairs, whatever face was measured and with a pair's two barriers related by its measured gap, and were 0.45 eV off for electrons and 0.53 for holes (root mean square), with the largest misses on wide gaps. Their differences between two substrates under one metal beat predicting none, though for electrons only narrowly without the gaps of over 5 eV, but those between two metals on one substrate didn't: they were 0.44 eV off against 0.38, though 70% of those measured at 0.2 eV or more had the right sign. The works were compared with those of 62 pairs, mostly from liquid drops on ceramics or glass and then raised by 28% (the median by which the solid metals' calculated surface energies exceed their liquids' measured surface tensions), and were 0.76 J/m² too high on average, most of all on nitrides, SiC and diamond, and their differences were worse than predicting none (1.04 against 0.54 J/m²). The dipole is unchecked. Where two metals' barriers were calculated to differ by 0.65 eV or more, the measured difference was typically a third of that, so a ranking of metals is the calculation's, and may not hold in real contacts. The 25 electron barriers that were calculated at 0.6 eV or less, with 1.5 eV or more for holes, were 0.5 eV too low on average. About a fifth of the library was added after this comparison: most of its magnets, ordered alloys and semimetals, every crystal of over 24 atoms, and those with Pr, Nd or a noble gas. Eleven electron barriers with those metals, seven of them Cr's, were then 0.77 eV off, or 0.43 without Cr on BN, which was 2.2 eV too low. Three more were stopped unfinished.", "properties": {"electron barrier": {"bar": "missed, with an error in a change of substrate of 0.63 eV, against a bar of 0.40 and 1.31 for predicting no change", "least_change_taken_as_resolved": "0.65 eV"}, "hole barrier": {"bar": "missed, with an error in a change of substrate of 0.80 eV, against a bar of 0.40 and 1.71 for predicting no change", "least_change_taken_as_resolved": "0.8 eV"}}, "failed": {"a barrier's change between two metals on one substrate": "an error of 0.44 eV, against a bar of 0.40 and 0.38 for predicting no change", "work of separation": "an error in a change of 1.04 J/m², against a bar of 0.45 and 0.54 for predicting no change"}}, "known_limit": "Against measurements of liquid metals on crystals with a gap, this method's works of separation did worse than predicting no change. They are those of ideal, clean faces, and can be many times the measured ones, above all on diamond, SiC and nitrides.", "warnings": ["Nothing tests how far the two crystals would react in time, or whether this interface could be grown. Other faces, endings or oxygen contents can give very different values."], "caution": "Some of these results are doubtful; see the notes after them.", "substrate": {"formula": "Mg2V2O7", "space_group": "P-1", "lattice_lengths_A": [4.923, 5.367, 10.513], "face": "(001)", "cells_in_the_ending": 1, "outer_planes_before_relaxing": "O₂, Mg at 0.4 Å, V at 0.9 Å, O₂ at 1.8 Å", "on_the_relaxed_bare_face": "each element's outermost atom lies at a depth of 0.0 Å for O, 0.6 Å for Mg and 1.0 Å for V", "hse06_gap_eV": 4.22, "r2scan_rvv10_gap_without_spin_orbit_coupling_eV": 3.02, "spin_orbit_coupling_included": false, "bare_ionisation_energy_eV": 8.21, "bare_electron_affinity_eV": 3.99}, "film": {"formula": "ZrRh3", "space_group": "Pm-3m", "lattice_lengths_A": [3.922, 3.922, 3.922], "face": "(111)", "cells_in_the_ending": 1, "outer_planes_before_relaxing": "ZrRh₃, ZrRh₃ at 2.3 Å", "on_the_relaxed_bare_face": "each element's outermost atom lies at a depth of 0.0 Å for Rh and 0.0 Å for Zr", "note": "The lattice lengths are the unstrained crystal's, and the bare levels the strained film's.", "bare_work_function_eV": 4.57}, "fit": "3 cells of ZrRh₃(111) on 3 of Mg₂V₂O₇(001), with [10-1] along [010], in 78.4 Å² and 204 atoms; the film is strained by +2.0% and −3.9% in the plane and +0.8% along its normal", "values": {"electron_barrier_eV": 0.53, "hole_barrier_eV": 3.69, "work_of_separation_J_per_m2": 1.47, "shortest_distance_across_A": 2.08, "interface_dipole_eV": 0.05}, "standard_errors": {"electron_barrier_eV": 0.2, "hole_barrier_eV": 0.2, "interface_dipole_eV": 0.2}, "definitions": {"electron_barrier_eV": "The substrate's conduction edge less the Fermi level.", "hole_barrier_eV": "The Fermi level less the substrate's valence edge.", "work_of_separation_J_per_m2": "The energy to part the interface into two relaxed slabs, with the film still strained.", "shortest_distance_across_A": "The shortest distance between an atom of the substrate and one of the film.", "interface_dipole_eV": "How far joining raises the film's levels against the substrate's, from where a common vacuum level puts them.", "standard_errors": "Rough allowances for tied endings, a field in a slab, charge in r²SCAN's bands or a semimetal's gap on the k-mesh. They aren't statistical, and leave out the method's own error."}, "search": ["the learned potential PET-MAD, with D3's dispersion, relaxed 32 placings, and has a work of separation of 1.60 J/m² for this one", "Mg₂V₂O₇ ends, before relaxing and in one cell of its face, in O₂, Mg at 0.4 Å, V at 0.9 Å, O₂ at 1.8 Å", "ZrRh₃ ends, before relaxing and in one cell of its face, in ZrRh₃, ZrRh₃ at 2.3 Å"], "other_endings": [], "bonding": "shortest distance across 2.08 Å (Zr–O, the film's atom first); contacts within 1.17 times their covalent radii and 0.7 Å of both atoms' shortest: Zr–O 6.4 per nm² at 2.08–2.38 Å, Rh–O 5.1 per nm² at 2.13–2.26 Å, Rh–Mg 5.1 per nm² at 2.68–2.81 Å, Rh–V 3.8 per nm² at 2.77–3.34 Å", "structure": {"cell_A": [[-0.784, 5.309, 0.0], [-14.769, 0.0, 0.0], [0.0, 0.0, 46.08]], "symbols": "O O Mg V O O O V Mg O O O O Mg V O O O V Mg O O O O Mg V O O O V Mg O O O O Mg V O O O V Mg O O O O Mg V O O O V Mg O O O O Mg V O O O V Mg O O O O Mg V O O O V Mg O O O O Mg V O O O V Mg O O O O Mg V O O O V Mg O O O O Mg V O O O V Mg O O O O Mg V O O O V Mg O O O O Mg V O O O V Mg O O Zr Rh Rh Rh Zr Rh Rh Rh Zr Rh Rh Rh Zr Rh Rh Rh Zr Rh Rh Rh Zr Rh Rh Rh Zr Rh Rh Rh Zr Rh Rh Rh Zr Rh Rh Rh Zr Rh Rh Rh Zr Rh Rh Rh Zr Rh Rh Rh Zr Rh Rh Rh Zr Rh Rh Rh Zr Rh Rh Rh Zr Rh Rh Rh Zr Rh Rh Rh Zr Rh Rh Rh", "substrate_atoms": 132, "positions_from_the_learned_potential_A": [[-7.21, 3.11, 6.77], [-8.87, 0.85, 7.04], [-5.82, 4.48, 7.35], [-8.3, 2.27, 7.73], [-9.57, 3.26, 8.31], [-6.97, 5.15, 8.72], [-7.61, 2.03, 9.39], [-6.64, 0.67, 10.04], [-9.11, 3.04, 10.54], [-5.25, 1.28, 10.82], [-8.37, 4.9, 10.98], [-5.66, 3.85, 11.81], [-7.93, 2.14, 12.06], [-9.0, 0.38, 12.27], [-6.58, 2.86, 12.83], [-5.53, 1.56, 13.53], [-7.08, 3.76, 14.11], [-9.46, 5.25, 14.28], [-9.76, 1.02, 15.08], [-8.28, 4.24, 15.59], [-8.97, 2.35, 15.76], [-6.27, 0.57, 16.01], [-9.61, 5.25, 16.85], [-6.9, 3.48, 17.1], [-7.59, 1.58, 17.27], [-6.12, 4.8, 17.78], [-6.41, 0.57, 18.58], [-8.8, 2.06, 18.75], [-10.35, 4.26, 19.33], [-9.3, 2.97, 20.03], [-6.09, 0.13, 20.59], [-7.96, 3.67, 20.87], [-5.3, 1.98, 21.08], [-7.47, 0.87, 21.98], [-5.73, 4.57, 22.13], [-6.77, 2.76, 22.31], [-9.18, 5.06, 22.87], [-8.22, 3.68, 23.62], [-8.86, 0.54, 24.23], [-6.14, 2.6, 24.59], [-7.46, 3.43, 25.25], [-5.08, 1.33, 25.67], [-7.05, 5.0, 25.88], [-8.47, 2.29, 26.21], [-2.29, 3.11, 6.77], [-3.95, 0.85, 7.04], [-0.89, 4.48, 7.35], [-3.37, 2.27, 7.73], [-4.64, 3.26, 8.31], [-2.04, 5.15, 8.72], [-2.68, 2.03, 9.39], [-1.72, 0.67, 10.04], [-4.19, 3.04, 10.54], [-0.33, 1.28, 10.82], [-3.45, 4.9, 10.98], [-0.74, 3.85, 11.81], [-3.01, 2.14, 12.06], [-4.08, 0.38, 12.27], [-1.66, 2.86, 12.83], [-0.61, 1.56, 13.53], [-2.16, 3.76, 14.11], [-4.54, 5.25, 14.28], [-4.84, 1.02, 15.08], [-3.36, 4.24, 15.59], [-4.05, 2.35, 15.76], [-1.34, 0.57, 16.01], [-4.69, 5.25, 16.85], [-1.98, 3.48, 17.1], [-2.67, 1.58, 17.27], [-1.19, 4.8, 17.78], [-1.49, 0.57, 18.58], [-3.87, 2.06, 18.75], [-5.42, 4.26, 19.33], [-4.37, 2.97, 20.03], [-1.17, 0.13, 20.59], [-3.03, 3.68, 20.81], [-0.38, 1.96, 21.07], [-2.61, 0.93, 21.93], [-0.79, 4.54, 22.06], [-1.85, 2.78, 22.24], [-4.34, 5.19, 22.88], [-3.32, 3.8, 23.47], [-3.94, 0.67, 24.26], [-1.29, 2.64, 24.51], [-2.58, 3.58, 25.07], [-0.26, 1.35, 25.57], [-2.27, 5.06, 25.9], [-3.71, 2.82, 26.17], [-12.13, 3.11, 6.77], [-13.8, 0.85, 7.04], [-10.74, 4.48, 7.35], [-13.22, 2.27, 7.73], [-14.49, 3.26, 8.31], [-11.89, 5.15, 8.72], [-12.53, 2.03, 9.39], [-11.57, 0.67, 10.04], [-14.03, 3.04, 10.54], [-10.18, 1.28, 10.82], [-13.29, 4.9, 10.98], [-10.58, 3.85, 11.81], [-12.86, 2.14, 12.06], [-13.93, 0.38, 12.27], [-11.5, 2.86, 12.83], [-10.45, 1.56, 13.53], [-12.0, 3.76, 14.11], [-14.38, 5.25, 14.28], [-14.68, 1.02, 15.08], [-13.21, 4.24, 15.59], [-13.9, 2.35, 15.76], [-11.19, 0.57, 16.01], [-14.53, 5.25, 16.85], [-11.83, 3.48, 17.1], [-12.52, 1.58, 17.27], [-11.04, 4.8, 17.78], [-11.34, 0.57, 18.58], [-13.72, 2.06, 18.75], [-15.27, 4.26, 19.33], [-14.22, 2.97, 20.03], [-11.01, 0.13, 20.59], [-12.87, 3.68, 20.81], [-10.22, 1.95, 21.04], [-12.46, 0.92, 21.92], [-10.6, 4.53, 22.08], [-11.66, 2.77, 22.22], [-14.17, 5.15, 22.84], [-13.12, 3.8, 23.47], [-13.88, 0.58, 24.22], [-11.13, 2.44, 24.35], [-12.35, 3.43, 25.01], [-10.11, 1.25, 25.49], [-11.76, 4.79, 25.85], [-13.51, 2.6, 26.0], [-5.22, 1.49, 39.28], [-8.21, 5.04, 39.28], [-5.63, 4.15, 39.31], [-7.82, 2.4, 39.3], [-7.17, 3.84, 37.08], [-4.19, 0.3, 37.08], [-6.77, 1.19, 37.08], [-4.59, 2.95, 37.08], [-8.34, 0.87, 34.81], [-6.14, 2.64, 34.81], [-8.73, 3.52, 34.81], [-6.53, 5.29, 34.81], [-5.11, 1.43, 32.54], [-8.09, 4.97, 32.53], [-5.5, 4.09, 32.53], [-7.7, 2.32, 32.54], [-7.07, 3.77, 30.27], [-4.08, 0.22, 30.2], [-6.67, 1.1, 30.25], [-4.46, 2.89, 30.27], [-3.75, 4.38, 27.89], [-6.02, 2.59, 28.11], [-8.68, 3.45, 28.04], [-6.41, 5.2, 27.97], [-10.41, 3.26, 39.28], [-12.61, 1.5, 39.28], [-10.03, 0.61, 39.31], [-13.0, 4.17, 39.3], [-11.57, 0.3, 37.08], [-9.37, 2.07, 37.08], [-11.96, 2.96, 37.08], [-9.77, 4.72, 37.08], [-13.52, 2.64, 34.81], [-11.33, 4.41, 34.81], [-13.92, 5.29, 34.81], [-10.93, 1.76, 34.81], [-10.29, 3.23, 32.55], [-12.49, 1.45, 32.55], [-9.9, 0.56, 32.54], [-12.89, 4.1, 32.55], [-11.46, 0.25, 30.27], [-9.25, 2.01, 30.28], [-11.85, 2.93, 30.31], [-9.65, 4.68, 30.21], [-8.15, 0.84, 27.97], [-11.22, 4.42, 27.93], [-13.8, 5.27, 28.11], [-10.81, 1.74, 28.14], [-0.82, 5.03, 39.28], [-3.03, 3.27, 39.28], [-0.45, 2.38, 39.31], [-2.63, 0.63, 39.3], [-1.99, 2.07, 37.08], [-14.56, 3.84, 37.08], [-2.37, 4.73, 37.08], [-14.17, 1.18, 37.08], [-3.94, 4.41, 34.81], [-0.96, 0.87, 34.81], [-3.55, 1.75, 34.81], [-1.35, 3.52, 34.81], [-15.49, 4.99, 32.57], [-2.92, 3.2, 32.55], [-15.09, 2.33, 32.55], [-2.53, 0.54, 32.54], [-1.88, 1.98, 30.29], [-14.45, 3.79, 30.32], [-2.3, 4.62, 30.3], [-14.06, 1.13, 30.31], [-13.41, 2.6, 28.09], [-0.82, 0.75, 28.13], [-3.46, 1.68, 28.05], [-1.22, 3.4, 28.13]], "relaxed_positions_A": [[-7.21, 3.11, 6.77], [-8.87, 0.85, 7.04], [-5.82, 4.48, 7.35], [-8.3, 2.27, 7.73], [-9.57, 3.26, 8.31], [-6.97, 5.15, 8.72], [-7.61, 2.03, 9.39], [-6.64, 0.67, 10.04], [-9.11, 3.04, 10.54], [-5.25, 1.28, 10.82], [-8.37, 4.9, 10.98], [-5.66, 3.85, 11.81], [-7.93, 2.14, 12.06], [-9.0, 0.38, 12.27], [-6.58, 2.86, 12.83], [-5.53, 1.56, 13.53], [-7.08, 3.76, 14.11], [-9.46, 5.25, 14.28], [-9.76, 1.02, 15.08], [-8.28, 4.24, 15.59], [-8.97, 2.35, 15.76], [-6.27, 0.57, 16.01], [-9.61, 5.25, 16.85], [-6.9, 3.48, 17.1], [-7.59, 1.58, 17.27], [-6.12, 4.8, 17.78], [-6.41, 0.57, 18.58], [-8.8, 2.06, 18.75], [-10.35, 4.26, 19.33], [-9.3, 2.97, 20.03], [-6.09, 0.13, 20.59], [-7.96, 3.65, 20.86], [-5.3, 1.99, 21.06], [-7.43, 0.89, 22.0], [-5.71, 4.55, 22.06], [-6.8, 2.8, 22.41], [-9.2, 5.09, 22.88], [-8.25, 3.79, 23.7], [-8.99, 0.63, 24.14], [-6.17, 2.84, 24.63], [-7.49, 3.58, 25.43], [-5.18, 1.45, 25.61], [-7.41, 5.33, 25.97], [-8.54, 2.29, 26.13], [-2.29, 3.11, 6.77], [-3.95, 0.85, 7.04], [-0.89, 4.48, 7.35], [-3.37, 2.27, 7.73], [-4.64, 3.26, 8.31], [-2.04, 5.15, 8.72], [-2.68, 2.03, 9.39], [-1.72, 0.67, 10.04], [-4.19, 3.04, 10.54], [-0.33, 1.28, 10.82], [-3.45, 4.9, 10.98], [-0.74, 3.85, 11.81], [-3.01, 2.14, 12.06], [-4.08, 0.38, 12.27], [-1.66, 2.86, 12.83], [-0.61, 1.56, 13.53], [-2.16, 3.76, 14.11], [-4.54, 5.25, 14.28], [-4.84, 1.02, 15.08], [-3.36, 4.24, 15.59], [-4.05, 2.35, 15.76], [-1.34, 0.57, 16.01], [-4.69, 5.25, 16.85], [-1.98, 3.48, 17.1], [-2.67, 1.58, 17.27], [-1.19, 4.8, 17.78], [-1.49, 0.57, 18.58], [-3.87, 2.06, 18.75], [-5.42, 4.26, 19.33], [-4.37, 2.97, 20.03], [-1.17, 0.13, 20.59], [-3.02, 3.67, 20.79], [-0.38, 1.97, 21.06], [-2.61, 0.93, 21.92], [-0.79, 4.55, 22.02], [-1.85, 2.79, 22.26], [-4.37, 5.21, 22.86], [-3.35, 3.85, 23.47], [-4.08, 0.7, 24.22], [-1.31, 2.63, 24.38], [-2.56, 3.59, 25.05], [-0.31, 1.39, 25.51], [-2.3, 5.08, 25.93], [-3.69, 2.81, 26.11], [-12.13, 3.11, 6.77], [-13.8, 0.85, 7.04], [-10.74, 4.48, 7.35], [-13.22, 2.27, 7.73], [-14.49, 3.26, 8.31], [-11.89, 5.15, 8.72], [-12.53, 2.03, 9.39], [-11.57, 0.67, 10.04], [-14.03, 3.04, 10.54], [-10.18, 1.28, 10.82], [-13.29, 4.9, 10.98], [-10.58, 3.85, 11.81], [-12.86, 2.14, 12.06], [-13.93, 0.38, 12.27], [-11.5, 2.86, 12.83], [-10.45, 1.56, 13.53], [-12.0, 3.76, 14.11], [-14.38, 5.25, 14.28], [-14.68, 1.02, 15.08], [-13.21, 4.24, 15.59], [-13.9, 2.35, 15.76], [-11.19, 0.57, 16.01], [-14.53, 5.25, 16.85], [-11.83, 3.48, 17.1], [-12.52, 1.58, 17.27], [-11.04, 4.8, 17.78], [-11.34, 0.57, 18.58], [-13.72, 2.06, 18.75], [-15.27, 4.26, 19.33], [-14.22, 2.97, 20.03], [-11.01, 0.13, 20.59], [-12.86, 3.68, 20.77], [-10.22, 1.94, 21.02], [-12.47, 0.94, 21.88], [-10.57, 4.5, 22.02], [-11.65, 2.78, 22.21], [-14.2, 5.18, 22.81], [-13.17, 3.82, 23.39], [-13.9, 0.59, 24.21], [-11.22, 2.44, 24.29], [-12.41, 3.46, 24.95], [-10.2, 1.29, 25.46], [-11.76, 4.78, 25.78], [-13.57, 2.66, 25.96], [-5.11, 1.44, 39.22], [-8.09, 4.98, 39.22], [-5.52, 4.1, 39.25], [-7.7, 2.34, 39.24], [-7.05, 3.79, 37.02], [-4.07, 0.25, 37.02], [-6.65, 1.14, 37.02], [-4.47, 2.9, 37.02], [-8.22, 0.82, 34.75], [-6.02, 2.59, 34.75], [-8.61, 3.47, 34.75], [-6.41, 5.24, 34.75], [-4.99, 1.38, 32.47], [-7.98, 4.93, 32.46], [-5.39, 4.04, 32.47], [-7.59, 2.27, 32.47], [-6.96, 3.73, 30.23], [-3.98, 0.17, 30.12], [-6.57, 1.06, 30.16], [-4.34, 2.85, 30.21], [-3.62, 4.36, 27.78], [-5.93, 2.57, 28.03], [-8.59, 3.38, 27.96], [-6.26, 5.15, 27.9], [-10.29, 3.21, 39.22], [-12.49, 1.44, 39.22], [-9.92, 0.56, 39.25], [-12.88, 4.11, 39.24], [-11.45, 0.25, 37.02], [-9.25, 2.02, 37.02], [-11.84, 2.91, 37.02], [-9.65, 4.67, 37.02], [-13.4, 2.59, 34.75], [-11.21, 4.36, 34.75], [-13.8, 5.24, 34.75], [-10.81, 1.7, 34.75], [-10.16, 3.18, 32.48], [-12.38, 1.4, 32.49], [-9.79, 0.51, 32.47], [-12.77, 4.06, 32.49], [-11.34, 0.2, 30.22], [-9.12, 1.96, 30.23], [-11.73, 2.88, 30.26], [-9.53, 4.65, 30.09], [-7.93, 0.78, 27.67], [-11.09, 4.39, 27.81], [-13.66, 5.24, 28.04], [-10.7, 1.7, 28.11], [-0.71, 4.98, 39.22], [-2.91, 3.21, 39.22], [-0.33, 2.33, 39.25], [-2.51, 0.57, 39.24], [-1.87, 2.02, 37.02], [-14.44, 3.79, 37.02], [-2.25, 4.68, 37.02], [-14.05, 1.13, 37.02], [-3.82, 4.36, 34.75], [-0.84, 0.82, 34.75], [-3.43, 1.7, 34.75], [-1.23, 3.47, 34.75], [-15.37, 4.94, 32.51], [-2.8, 3.15, 32.49], [-14.97, 2.28, 32.49], [-2.41, 0.5, 32.48], [-1.78, 1.93, 30.23], [-14.34, 3.74, 30.26], [-2.21, 4.57, 30.23], [-13.94, 1.09, 30.23], [-13.28, 2.55, 28.02], [-0.68, 0.7, 28.07], [-3.36, 1.66, 27.97], [-1.11, 3.36, 28.05]], "largest_force_eV_per_A": 0.046}, "notes_on_the_results": {"warnings": ["The Fermi level has reached r²SCAN's own conduction band, whose carriers hold it back, so the barriers are less sure. The edges are read just behind the relaxed atoms."]}, "run_times": ["structure search with the learned potential PET-MAD and D3 (204 atoms): 377 s on 16 vCPUs (Intel Xeon).", "r²SCAN+rVV10 potentials and edges of a bulk crystal in our DFT code (22 atoms): 8 s on 16 vCPUs (AMD EPYC).", "HSE06 band edges of a bulk crystal in our DFT code (22 atoms): 21 s on 16 vCPUs (Intel Xeon).", "r²SCAN+rVV10 relaxation of a slab in our DFT code, 3 runs (72 to 204 atoms): 167 to 2,379 s each on 16 vCPUs (AMD EPYC).", "r²SCAN+rVV10 single point of a slab in our DFT code, 3 runs (72 to 204 atoms): 72 to 566 s each on 16 vCPUs (AMD EPYC)."]}